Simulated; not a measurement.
{"formula": "LiH3F4", "space_group": "R-3c", "property": "orbital make-up of the electronic states", "method": {"name": "r²SCAN, with Löwdin's projections of the states", "program": "our DFT code", "known_error": "In our tests on 61 crystals, our DFT code and VASP agreed within 0.05 eV on a centre and 1 point on a share nine times in ten, but another choice of orbitals often changes a share by 10 to 60% of itself, and typically moves a centre by 0.1 eV, or by 0.3 for an early metal's d and 0.7 for a metal's p."}, "notes": ["Our DFT code projects the states on free atoms' orbitals, made orthogonal by Löwdin's method, and our own script averages over energy, so counts and shares are approximate.", "A shell's centre is the mean energy of the middle 80% of its filled states, over all its element's atoms, and its marks are the means around their 10% and 90% points. Its count includes its share of the bonds, so a formally empty shell has one too.", "What a shell has below the lowest energy that is counted, as in the 2s bands of N, O and F, is left out, so its count can be short.", "Energies are from the valence-band top, and states are counted down to −12 eV. A shell may have gaps between its marks, so its centre is a mean and needn't be a level. Weight in a distant band can pull a mark far out, and the centre too.", "The shares of the highest filled and the lowest empty state are means over any states that are degenerate with them. Those within 0.3 eV can differ, since a flatter band nearby can outweigh that state.", "The remaining notes are on the crystal's structure and ground state.", "The gap of a halide in r²SCAN is typically 25 to 35% too narrow, by our tests."], "caution": "Some of these results are doubtful; see the notes after them.", "structure": {"cell": {"a": 5.657, "c": 14.068}, "sites": [["Li", "6b", 0, 0, 0], ["H", "18e", 0.2362, 0, 0.25], ["F", "6a", 0, 0, 0.25], ["F", "18e", 0.4138, 0, 0.25]], "relaxed_in": "r²SCAN", "starting_structure": "a guess, made by putting other elements into another crystal's structure, and relaxing or resizing it with learned potentials"}, "values": {"filled_shells": {"H 1s": {"electrons_per_atom": 0.3, "centre_eV": -5.28, "lower_mark_eV": -5.7, "upper_mark_eV": -4.0}, "F 2p": {"electrons_per_atom": 5.6, "centre_eV": -1.73, "lower_mark_eV": -5.2, "upper_mark_eV": -0.5}}, "shares_within_0.3_eV_of_the_valence_band_top_percent": {"F 2p": 100}, "shares_within_0.3_eV_of_the_conduction_band_bottom_percent": {"H 1s": 25, "F 2p": 3, "the rest": 72}, "shares_of_the_highest_filled_state_percent": {"F 2p": 100}, "shares_of_the_lowest_empty_state_percent": {"H 1s": 25, "F 2p": 2, "the rest": 73}}, "ground_state": {"method": "r²SCAN", "program": "our DFT code", "energy_above_hull_meV_per_atom": 7, "magnetic_order": "none"}, "notes_on_the_results": {"notes": ["The rest of the states lies in shells that aren't named, such as most elements' outer s, or in no orbital, as between the atoms. At the conduction-band bottom it is so large that the named shells are a poor description. Most metals' empty p shells aren't projected on, so their neighbours' counts and shares take in part of that weight.", "The remaining notes are on the crystal's structure and ground state.", "The crystal's relaxation moved far from the starting structure."]}, "run_times": {"this_property": ["Our DFT code, r²SCAN single point with density of states (16 atoms, 6×6×6 k-mesh, 12×12×12 k-mesh for the density of states): 10 s on 16 vCPUs (Intel Xeon)."]}}